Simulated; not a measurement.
{"material": "R3m ZrCl₂(0001) on Fm-3m YN(100)", "family": "junctions of semiconductors and insulators", "design": {"substrate": "YN", "film": "ZrCl2", "fit": 1}, "method": "One abrupt interface between two stoichiometric slabs in vacuum, at 0 K, with the film strained to the substrate. Indices are on the axes of each space group's standard setting. Each crystal was relaxed beforehand in r²SCAN+rVV10 in VASP. The learned potential PET-MAD ranked its faces and endings, and with D3 chose the arrangement, and but for magnetic metals and some other magnets set the film's thinning and inner displacements and each slab's far face, which DFT holds as they are. r²SCAN+rVV10 in our DFT code (PAW, 480 eV, dipole correction) relaxed up to 6 Å on each side of the interface, and the same atoms of each slab alone, for up to three pairs of endings. The values are those of the pair with the highest work of separation less the cost of its two cuts, which is the potential's less what the bare slabs gain in DFT. Band edges are those of the unstrained bulk crystals in HSE06, plus any spin–orbit shift from r²SCAN in VASP, lined up by the atoms' potentials in each slab's middle, and followed to the interface along any field there.", "check_against_measurements": {"summary": "The valence offsets were compared with published measurements on 103 pairs, whatever face was measured, and the conduction offsets on 40, many of them derived from measured gaps. They were 0.91 and 0.93 eV off (root mean square). Half of the valence offsets were within 0.38 eV, but 19 missed by over 1 eV, and the worst by 3.9 eV. Sorted afterwards, those with a face that is said to be made neutral by a partly filled plane, or with a warning of a field, did no better than predicting no change, and those with a gap of over 6 eV were about 1.2 eV off. The work and the dipole are unchecked. About a fifth of the library was added after this comparison: most of its magnets, ordered alloys and semimetals, every crystal of over 24 atoms, and those with Pr, Nd or a noble gas.", "properties": {"valence offset": {"bar": "missed, with a mean error in a change of 0.92 eV, against a bar of 0.35 and 1.76 for predicting no change", "least_change_taken_as_resolved": "0.95 eV"}, "conduction offset": {"bar": "missed, with a mean error in a change of 0.70 eV, against a bar of 0.35 and 1.42 for predicting no change", "least_change_taken_as_resolved": "0.95 eV"}}}, "known_limit": "Our DFT code often warns that a k-mesh, which is shifted off Γ, lacks the crystal's symmetry. For 107 bulk crystals with that warning, the HSE06 gaps were within 0.1 eV of VASP's. Its effect on the slabs is untested.", "warnings": ["Nothing tests how far the two crystals would react in time, or whether this interface could be grown. Other faces, endings or oxygen contents can give very different values."], "substrate": {"formula": "YN", "space_group": "Fm-3m", "lattice_lengths_A": [4.887, 4.887, 4.887], "face": "(100)", "cells_in_the_ending": 1, "outer_planes_before_relaxing": "YN, YN at 2.4 Å", "on_the_relaxed_bare_face": "each element's outermost atom lies at a depth of 0.0 Å for Y and 0.0 Å for N", "hse06_gap_eV": 1.06, "r2scan_rvv10_gap_without_spin_orbit_coupling_eV": 0.55, "spin_orbit_coupling_included": true, "bare_ionisation_energy_eV": 3.99, "bare_electron_affinity_eV": 2.92}, "film": {"formula": "ZrCl2", "space_group": "R3m", "lattice_lengths_A": [3.389, 3.389, 19.423], "face": "(0001)", "cells_in_the_ending": 1, "outer_planes_before_relaxing": "Cl, Zr at 1.7 Å", "on_the_relaxed_bare_face": "each element's outermost atom lies at a depth of 0.0 Å for Cl and 1.7 Å for Zr", "note": "The lattice lengths are the unstrained crystal's, and the bare levels the strained film's.", "hse06_gap_eV": 1.37, "r2scan_rvv10_gap_without_spin_orbit_coupling_eV": 1.02, "spin_orbit_coupling_included": true, "bare_ionisation_energy_eV": 4.36, "bare_electron_affinity_eV": 2.99}, "fit": "6 cells of ZrCl₂(0001) on 5 of YN(100), with [1-210] along [011], in 59.7 Å² and 172 atoms; the film is strained by +2.0% and −1.9% in the plane and +0.3% along its normal", "values": {"valence_offset_eV": -0.42, "conduction_offset_eV": -0.12, "work_of_separation_J_per_m2": 0.35, "shortest_distance_across_A": 3.17, "interface_dipole_eV": -0.05, "alignment": "between types I and II, as the two conduction edges are nearly level"}, "standard_errors": {}, "definitions": {"valence_offset_eV": "The film's valence edge less the substrate's.", "conduction_offset_eV": "The film's conduction edge less the substrate's.", "work_of_separation_J_per_m2": "The energy to part the interface into two relaxed slabs, with the film still strained.", "shortest_distance_across_A": "The shortest distance between an atom of the substrate and one of the film.", "interface_dipole_eV": "How far joining raises the film's levels against the substrate's, from where a common vacuum level puts them."}, "search": ["the learned potential PET-MAD, with D3's dispersion, relaxed 32 placings, and has a work of separation of 0.50 J/m² for this one", "YN ends, before relaxing and in one cell of its face, in YN, YN at 2.4 Å", "ZrCl₂ ends, before relaxing and in one cell of its face, in Cl, Zr at 1.7 Å"], "other_endings": [], "bonding": "shortest distance across 3.17 Å (Cl–Y, the film's atom first); contacts within 1.17 times their covalent radii and 0.7 Å of both atoms' shortest: Cl–Y 3.4 per nm² at 3.17–3.38 Å", "structure": {"cell_A": [[3.455, 0.0, 0.0], [0.0, 17.277, 0.0], [0.0, 0.0, 61.44]], "symbols": "Y N Y N Y N Y N Y N Y N Y N Y N Y N Y N Y N Y N Y N Y N Y N Y N Y N Y N Y N Y N Y N Y N Y N Y N Y N Y N Y N Y N Y N Y N Y N Y N Y N Y N Y N Y N Y N Y N Y N Y N Y N Y N Y N Y N Y N Y N Y N Y N Y N Y N Cl Zr Cl Cl Zr Cl Cl Zr Cl Cl Zr Cl Cl Zr Cl Cl Zr Cl Cl Zr Cl Cl Zr Cl Cl Zr Cl Cl Zr Cl Cl Zr Cl Cl Zr Cl Cl Zr Cl Cl Zr Cl Cl Zr Cl Cl Zr Cl Cl Zr Cl Cl Zr Cl Cl Zr Cl Cl Zr Cl Cl Zr Cl Cl Zr Cl Cl Zr Cl Cl Zr Cl", "substrate_atoms": 100, "positions_from_the_learned_potential_A": [[1.73, 1.73, 6.75], [3.45, 3.45, 6.79], [0.0, 0.0, 9.14], [1.72, 1.73, 9.12], [1.73, 1.73, 11.59], [3.46, -0.0, 11.59], [3.46, 3.46, 14.03], [1.73, 1.73, 14.03], [1.73, 1.73, 16.47], [-0.0, 3.46, 16.47], [0.0, 0.0, 18.92], [1.73, 1.73, 18.92], [1.73, 1.73, 21.36], [3.46, -0.0, 21.36], [0.0, 0.0, 23.8], [1.73, 1.73, 23.8], [1.73, 1.73, 26.27], [3.45, 3.45, 26.28], [0.0, 17.27, 28.67], [1.72, 1.73, 28.58], [1.73, 5.18, 6.75], [3.45, 6.91, 6.79], [0.0, 3.46, 9.14], [1.72, 5.18, 9.12], [1.73, 5.18, 11.59], [3.46, 3.46, 11.59], [3.46, 6.91, 14.03], [1.73, 5.18, 14.03], [1.73, 5.18, 16.47], [-0.0, 6.91, 16.47], [-0.0, 3.46, 18.92], [1.73, 5.18, 18.92], [1.73, 5.18, 21.36], [3.46, 3.46, 21.36], [-0.0, 3.46, 23.8], [1.73, 5.18, 23.8], [1.73, 5.18, 26.27], [3.45, 6.91, 26.28], [0.0, 3.45, 28.67], [1.74, 5.18, 28.58], [1.73, 8.64, 6.75], [3.45, 10.36, 6.79], [0.0, 6.91, 9.14], [1.72, 8.64, 9.12], [1.73, 8.64, 11.59], [3.46, 6.91, 11.59], [3.46, 10.37, 14.03], [1.73, 8.64, 14.03], [1.73, 8.64, 16.47], [-0.0, 10.37, 16.47], [-0.0, 6.91, 18.92], [1.73, 8.64, 18.92], [1.73, 8.64, 21.36], [3.46, 6.91, 21.36], [-0.0, 6.91, 23.8], [1.73, 8.64, 23.8], [1.73, 8.64, 26.27], [3.45, 10.37, 26.28], [0.0, 6.91, 28.67], [1.72, 8.65, 28.59], [1.73, 12.09, 6.75], [3.45, 13.82, 6.79], [0.0, 10.37, 9.14], [1.72, 12.09, 9.12], [1.73, 12.09, 11.59], [3.46, 10.37, 11.59], [3.46, 13.82, 14.03], [1.73, 12.09, 14.03], [1.73, 12.09, 16.47], [-0.0, 13.82, 16.47], [-0.0, 10.37, 18.92], [1.73, 12.09, 18.92], [1.73, 12.09, 21.36], [3.46, 10.37, 21.36], [-0.0, 10.37, 23.8], [1.73, 12.09, 23.8], [1.73, 12.09, 26.27], [3.45, 13.82, 26.27], [0.0, 10.37, 28.67], [1.73, 12.1, 28.58], [1.73, 15.55, 6.75], [3.45, 17.27, 6.79], [0.0, 13.82, 9.14], [1.72, 15.55, 9.12], [1.73, 15.55, 11.59], [3.46, 13.82, 11.59], [3.46, 17.28, 14.03], [1.73, 15.55, 14.03], [1.73, 15.55, 16.47], [-0.0, 17.28, 16.47], [-0.0, 13.82, 18.92], [1.73, 15.55, 18.92], [1.73, 15.55, 21.36], [3.46, 13.82, 21.36], [-0.0, 13.82, 23.8], [1.73, 15.55, 23.8], [1.73, 15.55, 26.27], [3.45, 0.0, 26.28], [0.0, 13.82, 28.66], [1.73, 15.55, 28.58], [1.37, 16.88, 54.69], [1.38, 14.94, 52.97], [1.38, 16.88, 51.25], [1.38, 14.93, 48.23], [3.11, 15.88, 46.52], [3.11, 0.54, 44.8], [3.11, 15.89, 41.74], [1.38, 16.84, 40.03], [3.11, 15.89, 38.31], [1.37, 16.82, 35.26], [1.37, 14.89, 33.53], [1.36, 16.85, 31.79], [3.1, 14.0, 54.69], [3.1, 12.06, 52.97], [3.1, 14.0, 51.25], [3.11, 12.05, 48.23], [1.38, 13.0, 46.52], [1.38, 14.93, 44.8], [1.38, 13.01, 41.74], [3.11, 13.96, 40.03], [1.38, 13.01, 38.31], [3.1, 13.96, 35.25], [3.1, 12.01, 33.55], [3.11, 13.94, 31.77], [1.37, 11.12, 54.69], [1.38, 9.18, 52.97], [1.38, 11.12, 51.25], [1.38, 9.17, 48.23], [3.11, 10.12, 46.52], [3.11, 12.05, 44.8], [3.11, 10.13, 41.74], [1.38, 11.08, 40.03], [3.11, 10.13, 38.31], [1.37, 11.09, 35.28], [1.37, 9.12, 33.6], [1.36, 11.02, 31.81], [3.1, 8.24, 54.69], [3.1, 6.3, 52.97], [3.1, 8.24, 51.25], [3.11, 6.29, 48.23], [1.38, 7.24, 46.52], [1.38, 9.17, 44.8], [1.38, 7.25, 41.74], [3.11, 8.2, 40.03], [1.38, 7.25, 38.31], [3.1, 8.21, 35.33], [3.09, 6.26, 33.64], [3.11, 8.16, 31.84], [1.37, 5.36, 54.69], [1.38, 3.42, 52.97], [1.38, 5.36, 51.25], [1.38, 3.41, 48.23], [3.11, 4.36, 46.52], [3.11, 6.3, 44.8], [3.11, 4.37, 41.74], [1.38, 5.32, 40.03], [3.11, 4.38, 38.31], [1.37, 5.3, 35.34], [1.37, 3.37, 33.61], [1.36, 5.33, 31.9], [3.1, 2.48, 54.69], [3.1, 0.54, 52.97], [3.1, 2.48, 51.25], [3.11, 0.53, 48.23], [1.38, 1.48, 46.52], [1.38, 3.42, 44.8], [1.38, 1.49, 41.74], [3.11, 2.44, 40.03], [1.38, 1.5, 38.31], [3.1, 2.41, 35.31], [3.1, 0.51, 33.56], [3.1, 2.47, 31.82]], "relaxed_positions_A": [[1.73, 1.73, 6.75], [3.45, 3.45, 6.79], [0.0, 0.0, 9.14], [1.72, 1.73, 9.12], [1.73, 1.73, 11.59], [3.46, 0.0, 11.59], [3.46, 3.46, 14.03], [1.73, 1.73, 14.03], [1.73, 1.73, 16.47], [0.0, 3.46, 16.47], [0.0, 0.0, 18.92], [1.73, 1.73, 18.92], [1.73, 1.73, 21.36], [3.46, 0.0, 21.36], [0.0, 0.0, 23.8], [1.73, 1.73, 23.8], [1.73, 1.73, 26.25], [3.46, 3.45, 26.27], [0.01, 17.27, 28.64], [1.72, 1.72, 28.59], [1.73, 5.18, 6.75], [3.45, 6.91, 6.79], [0.0, 3.46, 9.14], [1.72, 5.18, 9.12], [1.73, 5.18, 11.59], [3.46, 3.46, 11.59], [3.46, 6.91, 14.03], [1.73, 5.18, 14.03], [1.73, 5.18, 16.47], [0.0, 6.91, 16.47], [0.0, 3.46, 18.92], [1.73, 5.18, 18.92], [1.73, 5.18, 21.36], [3.46, 3.46, 21.36], [0.0, 3.46, 23.8], [1.73, 5.18, 23.8], [1.73, 5.18, 26.25], [3.46, 6.91, 26.27], [-0.0, 3.45, 28.64], [1.74, 5.18, 28.59], [1.73, 8.64, 6.75], [3.45, 10.36, 6.79], [0.0, 6.91, 9.14], [1.72, 8.64, 9.12], [1.73, 8.64, 11.59], [3.46, 6.91, 11.59], [3.46, 10.37, 14.03], [1.73, 8.64, 14.03], [1.73, 8.64, 16.47], [0.0, 10.37, 16.47], [0.0, 6.91, 18.92], [1.73, 8.64, 18.92], [1.73, 8.64, 21.36], [3.46, 6.91, 21.36], [0.0, 6.91, 23.8], [1.73, 8.64, 23.8], [1.73, 8.64, 26.25], [3.46, 10.37, 26.27], [0.0, 6.91, 28.64], [1.72, 8.64, 28.59], [1.73, 12.09, 6.75], [3.45, 13.82, 6.79], [0.0, 10.37, 9.14], [1.72, 12.09, 9.12], [1.73, 12.09, 11.59], [3.46, 10.37, 11.59], [3.46, 13.82, 14.03], [1.73, 12.09, 14.03], [1.73, 12.09, 16.47], [0.0, 13.82, 16.47], [0.0, 10.37, 18.92], [1.73, 12.09, 18.92], [1.73, 12.09, 21.36], [3.46, 10.37, 21.36], [0.0, 10.37, 23.8], [1.73, 12.09, 23.8], [1.73, 12.1, 26.25], [3.46, 13.82, 26.26], [0.01, 10.37, 28.63], [1.73, 12.1, 28.58], [1.73, 15.55, 6.75], [3.45, 17.27, 6.79], [0.0, 13.82, 9.14], [1.72, 15.55, 9.12], [1.73, 15.55, 11.59], [3.46, 13.82, 11.59], [3.46, 17.28, 14.03], [1.73, 15.55, 14.03], [1.73, 15.55, 16.47], [0.0, 17.28, 16.47], [0.0, 13.82, 18.92], [1.73, 15.55, 18.92], [1.73, 15.55, 21.36], [3.46, 13.82, 21.36], [0.0, 13.82, 23.8], [1.73, 15.55, 23.8], [1.73, 15.55, 26.25], [3.46, 0.0, 26.27], [-0.0, 13.82, 28.64], [1.73, 15.55, 28.58], [1.36, 16.9, 54.69], [1.36, 14.97, 52.97], [1.36, 16.9, 51.26], [1.37, 14.96, 48.23], [3.1, 15.9, 46.52], [3.1, 0.56, 44.8], [3.09, 15.92, 41.74], [1.37, 16.86, 40.03], [3.1, 15.92, 38.31], [1.36, 16.81, 35.24], [1.36, 14.89, 33.52], [1.35, 16.85, 31.81], [3.09, 14.02, 54.69], [3.09, 12.09, 52.97], [3.09, 14.02, 51.26], [3.09, 12.08, 48.23], [1.37, 13.02, 46.52], [1.37, 14.96, 44.8], [1.37, 13.04, 41.74], [3.1, 13.98, 40.03], [1.37, 13.04, 38.31], [3.09, 13.95, 35.23], [3.09, 12.01, 33.53], [3.09, 13.94, 31.79], [1.36, 11.14, 54.69], [1.36, 9.21, 52.97], [1.36, 11.14, 51.26], [1.37, 9.2, 48.23], [3.1, 10.14, 46.52], [3.1, 12.08, 44.8], [3.09, 10.16, 41.74], [1.37, 11.1, 40.03], [3.1, 10.16, 38.31], [1.36, 11.09, 35.26], [1.36, 9.12, 33.59], [1.35, 11.02, 31.83], [3.09, 8.26, 54.69], [3.09, 6.33, 52.97], [3.09, 8.26, 51.26], [3.09, 6.32, 48.23], [1.37, 7.26, 46.52], [1.37, 9.2, 44.8], [1.37, 7.28, 41.74], [3.1, 8.22, 40.03], [1.37, 7.28, 38.31], [3.09, 8.2, 35.32], [3.09, 6.25, 33.63], [3.09, 8.16, 31.88], [1.36, 5.38, 54.69], [1.36, 3.45, 52.97], [1.36, 5.39, 51.26], [1.37, 3.44, 48.23], [3.1, 4.38, 46.52], [3.1, 6.32, 44.8], [3.09, 4.4, 41.74], [1.37, 5.34, 40.03], [3.1, 4.4, 38.31], [1.36, 5.3, 35.33], [1.36, 3.37, 33.6], [1.35, 5.32, 31.92], [3.09, 2.5, 54.69], [3.09, 0.57, 52.97], [3.09, 2.51, 51.26], [3.09, 0.56, 48.23], [1.37, 1.5, 46.52], [1.37, 3.44, 44.8], [1.37, 1.52, 41.74], [3.1, 2.46, 40.03], [1.37, 1.52, 38.31], [3.09, 2.4, 35.3], [3.09, 0.5, 33.55], [3.09, 2.47, 31.85]], "largest_force_eV_per_A": 0.06}, "run_times": ["structure search with the learned potential PET-MAD and D3 (172 atoms): 139 s on 16 vCPUs (Intel Xeon).", "r²SCAN+rVV10 potentials and edges of a bulk crystal in our DFT code, 2 runs (2 to 3 atoms): 4 to 5 s each on 16 vCPUs (AMD EPYC).", "HSE06 band edges of a bulk crystal in our DFT code, 2 runs (2 to 3 atoms): 5 to 15 s each on 16 vCPUs (AMD EPYC, Intel Xeon).", "r²SCAN+rVV10 relaxation of a slab in our DFT code, 3 runs (72 to 172 atoms): 37 to 902 s each on 16 vCPUs (AMD EPYC).", "r²SCAN+rVV10 single point of a slab in our DFT code, 3 runs (72 to 172 atoms): 29 to 597 s each on 16 vCPUs (AMD EPYC, Intel Xeon)."]}